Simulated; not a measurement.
{"film": "amorphous In–Zn oxide (In:Zn = 1:5)", "defect": "two H in an oxygen vacancy", "series": "Pairs of H in oxygen vacancies in amorphous In–Zn oxide (In:Zn = 1:5), from site to site", "method": "Plane-wave PAW DFT in our DFT code, at the one k-point (¼, ¼, ¼) and at the film's own fixed lattice. r²SCAN found the structures, with the middle of a smooth cutoff at 330 eV in the searches and then at 540 eV. HSE06, DD-PBE0 and HISS are single points at those structures, at 510 eV. DD-PBE0 has 1/ε∞ = 0.253 of exact exchange, by the film's calculated ε∞, and HISS is a double range-separated hybrid. An even number of electrons was relaxed without spin, and then tested for a lower magnetic state in r²SCAN, but in the hybrids only at saddles with a narrow gap. \"HSE06, relaxed\" is no single point, but has each structure converged again in HSE06. At each charge DFT relaxed starting structures about the site, and for a full shell that stayed there a learned potential proposed more. The lowest form at the site was taken, which needn't be the lowest in the cell. Where hops were searched, it then settled, step by step, into any lower minimum that it reaches with its electrons kept, either over less than 0.2 eV or, if that minimum is no hop away, by a way no higher than its lowest hop. Values are for the settled form unless they say otherwise. At charge 0 only forms with both H on metals were searched, and others may lie lower. At +2, which was searched less widely, the pair is H₂, or one H on metal with a hydroxyl near it. A hop moves an O or H by over 1.5 Å to another site, or changes what an H is bonded to. It keeps any trapped electrons at every minimum and saddle on its way, and in r²SCAN has a barrier back of at least 0.15 eV. Its barrier is r²SCAN's highest saddle over the start, with no zero-point energy or correction for images. Where it has several, those within 0.1 eV of that one were tested too, and some lower ones, as where its prefactor is large. Its rate adds the waiting time over any of them that lengthens the wait by a quarter or more in some method. An untested one may still be the slowest. A rate is along that one way, and counts no time in any minimum but the start. A hop's end may fall further. A single hop may be undone, so these aren't the activation energies of diffusion. Climbing-image nudged elastic bands (NEBs) ran towards the likeliest neighbouring minima. A saddle was sought at each hump, and any that converged was relaxed down both sides, until saddles, or NEBs with no hump, joined the two ends, or a few rounds had run. The lowest hops found are given, with each sort of end in turn. Rates are from harmonic transition-state theory with quantum modes and no thermal expansion, times Skodje and Truhlar's tunnelling factor for a parabolic barrier. A prefactor is one saddle's rate divided by exp(−barrier/kT), so it includes the zero-point energy, which the barrier leaves out. Every method's rate has r²SCAN's prefactor, in which any other mode within 15 cm⁻¹ of zero counts as 15. The modes are the whole cell's, at the lower cutoff. Structures and charges are r²SCAN's. In, Ga and Zn count as bonded to O within 2.65, 2.35 and 2.5 Å, and to H within 2.45, 2.2 and 2.25. A bond to O is broken or made if it passes that by 0.15 Å on both sides. Coordinates are in Å from the O, the vacant site, the H or the middle of two H.", "film's_making": "The film is modelled by 6 cubic, periodic and stoichiometric cells of 150 atoms, with no surface and no hydrogen of their own. A learned potential cooled each from a melt, at 30 K/ps from 1,900 to 700 K, at no pressure. Most compositions were cooled more slowly, but those like this one then tend to crystallise. 2 more of this film's cells were dropped for beginning to crystallise. r²SCAN relaxed the cells to zero pressure, though a cube keeps a shear stress of about 1 GPa, and aged them: it put a vacancy (neutral, and +2) or a proton at each O, or a hydride beside each metal atom, relaxed, undid that and relaxed again, and kept any form that was over 0.04 eV lower with no O–O or metal–metal bond. A wider search can still find lower ones. A sputtered or ALD film isn't made so, and its structure may differ.", "known_errors": "At 34 sites r²SCAN's search was repeated with twice the effort and another seed. Of their 50 lowest barriers, 37 stayed within 0.05 eV. The rest moved by a median of 24%, and three several-fold, mostly as the defect began in another form. At the full cutoff and with opposite finite differences, 12 hops' r²SCAN prefactors moved by 0.08 of a decade (root mean square; 20%), but the harmonic approximation itself wasn't tested. Converged again in cells eight times as large, in r²SCAN at the lower cutoff, 61 barriers moved by 0.10 eV (root mean square; 12% of their mean), and most where the defect rearranges the film widely. Nine more had saddles whose filled level lay over r²SCAN's conduction edge or within 0.3 eV of it, and at least four of those ionised. Even with their electrons kept at the defect, the nine fell by 25% on average (17% in HSE06 at those structures), and two by over 75%. At the same structures, 31 r²SCAN barriers differed in VASP by 0.05 eV (root mean square; 6%). Against the RPA at the same structures, 36 barriers of defects with H were on average 12% lower in r²SCAN, and 7 to 8% in HSE06 and DD-PBE0, while HISS's scattered by 12%. For 24 of bare vacancies, the root mean square difference was 5% in HSE06 and DD-PBE0, 10% in r²SCAN and 14% in HISS.", "lab_check": "We found no measured barrier or rate that is known to be this defect's, so these values are unchecked. Models of films' anneals and transistors' drift that were built on like calculations have missed their tests against measurements.", "cell": {"atoms": "In12 Zn60 O78", "side_Å": 12.24, "film's_density_g/cm³": 5.92}, "site": "cell 3, site 128 (In2Zn2), an O that was chosen at random, apart from its cell's others", "charges": [{"charge": "0", "start": {"vacant_O_site_in_the_perfect_film": {"its_metals_(and_how_many_O_each_has)": "Zn at 1.98 Å (4 O), Zn at 2.01 Å (4 O), In at 2.16 Å (5 O), In at 2.23 Å (5 O)", "Bader_charge_e": -1.28, "electron's_potential_energy_over_the_mean_at_O_eV": -0.19}, "hydrogen_is": "two H on metals", "hydrogen": [{"nearest_O_Å": 2.819, "its_metals": "Zn at 1.63 Å (3 O), In at 2.09 Å (4 O)", "other_H_Å": 2.574, "Bader_charge_e": -0.47}, {"nearest_O_Å": 2.355, "its_metals": "Zn at 1.65 Å (3 O), In at 1.83 Å (4 O)", "other_H_Å": 2.574, "Bader_charge_e": -0.42}]}, "search": "61 relaxations at neighbouring places, 18 NEBs and 20 saddles", "ionising": "It can give electrons to the conduction band, as it becomes one H on metal and a hydroxyl. In r²SCAN the lowest such way found has its top 0.64 eV over the start. That is only an upper bound, and has no rate, since the band lies well over its true edge at this k-point. That way is lower than any hop that was found at this charge, so in r²SCAN it would probably ionise first.", "hops": [{"hop": "from two H on metals to H₂", "saddles_on_the_way": 1, "H_moves_Å": [0.7, 2.49], "film's_change": {"furthest_move": "Zn by 1.00 Å", "move_over_0.5_Å": "2 Zn, 1 In and 1 O", "bonds_broken": "1 In–O and 2 Zn–O", "bonds_made": "3 Zn–O"}, "saddle": {"its_unstable_mode_moves_most": "H", "hydrogen": [{"nearest_O_Å": 2.753, "its_metals": "Zn at 1.65 Å (3 O)", "other_H_Å": 1.102, "Bader_charge_e": -0.31}, {"nearest_O_Å": 2.796, "its_metals": "Zn at 1.80 Å (3 O), In at 1.98 Å (3 O)", "other_H_Å": 1.102, "Bader_charge_e": -0.15}], "atoms_within_3.5_Å_of_the_moving_H_xyz": "H 0.00 0.00 0.00; H 0.51 -0.94 0.24; Zn 0.82 1.56 0.38; In -1.70 0.89 -0.51; Zn 0.47 -1.94 1.55; O 2.38 1.25 -0.75; O -2.04 1.00 1.64; O 1.22 1.16 2.27; O -1.95 -0.36 -2.26; In 2.56 -0.72 -1.45; O 0.06 2.00 -2.30; O 1.06 -2.06 -2.22; Zn -0.58 1.73 2.82; O -1.36 -2.17 2.19; O 0.34 3.45 0.42", "imaginary_wavenumber_cm⁻¹": 631}, "end": {"hydrogen_is": "H₂", "hydrogen": [{"nearest_O_Å": 2.385, "its_metals": "Zn at 2.00 Å (3 O)", "other_H_Å": 0.763, "Bader_charge_e": -0.02}, {"nearest_O_Å": 2.769, "its_metals": "Zn at 2.12 Å (3 O)", "other_H_Å": 0.763, "Bader_charge_e": -0.02}], "trapped_electrons": {"of_the_highest_filled_level": "In with 3 O has 20% (and gains 0.72 e), Zn with 3 O has 11% (and gains 0.26 e)", "closest_of_those_metals": "In–Zn at 2.67 Å, against 3.20 in the perfect film"}}, "end_over_the_start_eV": {"r²SCAN": 0.64, "HSE06": 0.69, "DD-PBE0": 0.72, "HISS": 0.99, "HSE06, relaxed": 0.68}, "barrier_eV": {"r²SCAN": 0.99, "HSE06": 1.12, "DD-PBE0": 1.15, "HISS": 1.43, "HSE06, relaxed": 1.13}, "barrier's_range_across_methods": {"eV": 0.43, "percent_of_their_mean": 37}, "repeats": [{"method": "Exact exchange with RPA correlation in our DFT code, on r²SCAN's orbitals, with a screening cutoff of 200 eV and at the same k-point and structures. The program warns of so coarse a mesh, but in one InGaZnO₄ cell a 2×2×2 one moved a level and two barriers by under 0.01 eV (about 1% of a barrier).", "barrier_eV": 1.21}], "zero-point_change_eV": -0.13, "rates": {"100 °C": {"prefactor_THz": 970.0, "log10_of_the_rate_per_second": {"HSE06": -0.2, "DD-PBE0": -0.5, "HISS": -4.3, "HSE06, relaxed": -0.2}, "range_in_decades": 4.1, "H's_rate_over_D's": 2.4}, "250 °C": {"prefactor_THz": 400.0, "log10_of_the_rate_per_second": {"HSE06": 3.8, "DD-PBE0": 3.5, "HISS": 0.9, "HSE06, relaxed": 3.8}, "range_in_decades": 2.9, "H's_rate_over_D's": 1.9}, "400 °C": {"prefactor_THz": 270.0, "log10_of_the_rate_per_second": {"HSE06": 6.0, "DD-PBE0": 5.8, "HISS": 3.8, "HSE06, relaxed": 6.0}, "range_in_decades": 2.3, "H's_rate_over_D's": 1.6}}, "notes": ["At the saddle, in r²SCAN, the highest filled level lies over the conduction edge or within 0.3 eV of it, so in a larger cell the band may take its electrons.", "At the end, in r²SCAN, the highest filled level lies over the conduction edge or within 0.3 eV of it, so in a larger cell the band may take its electrons."]}, {"hop": "H moves among the metals", "saddles_on_the_way": 1, "H_moves_Å": [0.24, 3.72], "film's_change": {"furthest_move": "O by 0.79 Å", "move_over_0.5_Å": "3 O and 1 Zn", "bonds_broken": "2 Zn–O", "bonds_made": "3 Zn–O"}, "saddle": {"its_unstable_mode_moves_most": "H", "hydrogen": [{"nearest_O_Å": 2.675, "its_metals": "Zn at 1.70 Å (3 O), Zn at 1.99 Å (4 O)", "other_H_Å": 4.769, "Bader_charge_e": -0.47}, {"nearest_O_Å": 2.251, "its_metals": "Zn at 1.66 Å (4 O), Zn at 2.14 Å (4 O)", "other_H_Å": 4.769, "Bader_charge_e": -0.44}], "atoms_within_3.5_Å_of_the_moving_H_xyz": "H 0.00 0.00 0.00; Zn -0.03 1.65 -0.21; Zn 0.03 -0.34 2.12; O -0.59 -1.84 -1.16; O 0.54 1.49 1.79; Zn -0.70 -0.29 -2.33; Zn -2.05 -1.48 0.03; In 1.11 -2.42 0.01; O -1.49 -1.59 1.88; O 1.72 1.97 -1.20; O -0.92 1.73 -2.12; O -2.89 0.32 -0.06; O 1.64 -1.58 1.82; O 0.96 -0.06 -3.31; Zn 2.49 1.68 1.75", "imaginary_wavenumber_cm⁻¹": 85}, "end": {"hydrogen_is": "two H on metals", "hydrogen": [{"nearest_O_Å": 2.753, "its_metals": "Zn at 1.73 Å (3 O), In at 2.10 Å (4 O)", "other_H_Å": 5.467, "Bader_charge_e": -0.46}, {"nearest_O_Å": 2.253, "its_metals": "Zn at 1.58 Å (4 O), Zn at 1.73 Å (4 O)", "other_H_Å": 5.467, "Bader_charge_e": -0.4}]}, "end_over_the_start_eV": {"r²SCAN": 0.91, "HSE06": 0.97, "DD-PBE0": 0.98, "HISS": 1.09, "HSE06, relaxed": 0.97}, "barrier_eV": {"r²SCAN": 1.11, "HSE06": 1.22, "DD-PBE0": 1.22, "HISS": 1.44, "HSE06, relaxed": 1.21}, "barrier's_range_across_methods": {"eV": 0.33, "percent_of_their_mean": 27}, "zero-point_change_eV": -0.11, "rates": {"100 °C": {"prefactor_THz": 780.0, "log10_of_the_rate_per_second": {"r²SCAN": -0.1, "HSE06": -1.5, "DD-PBE0": -1.6, "HISS": -4.6, "HSE06, relaxed": -1.5}, "range_in_decades": 4.4, "H's_rate_over_D's": 1.7}, "250 °C": {"prefactor_THz": 420.0, "log10_of_the_rate_per_second": {"r²SCAN": 3.9, "HSE06": 2.9, "DD-PBE0": 2.8, "HISS": 0.8, "HSE06, relaxed": 3.0}, "range_in_decades": 3.2, "H's_rate_over_D's": 1.4}, "400 °C": {"prefactor_THz": 320.0, "log10_of_the_rate_per_second": {"r²SCAN": 6.2, "HSE06": 5.4, "DD-PBE0": 5.3, "HISS": 3.7, "HSE06, relaxed": 5.4}, "range_in_decades": 2.5, "H's_rate_over_D's": 1.3}}}, {"hop": "H moves among the metals", "saddles_on_the_way": 1, "H_moves_Å": [4.9, 2.19], "film's_change": {"furthest_move": "Zn by 1.06 Å", "move_over_0.5_Å": "3 Zn and 2 O", "bonds_broken": "3 Zn–O", "bonds_made": "4 Zn–O"}, "saddle": {"its_unstable_mode_moves_most": "H", "hydrogen": [{"nearest_O_Å": 2.259, "its_metals": "Zn at 1.65 Å (4 O), Zn at 1.83 Å (3 O)", "other_H_Å": 2.589, "Bader_charge_e": -0.45}, {"nearest_O_Å": 2.719, "its_metals": "Zn at 1.81 Å (3 O), In at 1.93 Å (4 O)", "other_H_Å": 2.589, "Bader_charge_e": -0.46}], "atoms_within_3.5_Å_of_the_moving_H_xyz": "H 0.00 0.00 0.00; Zn 0.99 -0.90 0.97; Zn -1.33 1.20 -0.36; O 0.02 1.29 -1.85; O 0.81 -2.05 -0.86; O -1.20 1.26 1.62; In 0.23 -0.74 -2.39; H -2.44 -0.16 -0.84; O -0.57 -1.68 2.11; O 1.67 0.60 2.12; Zn 0.50 2.16 1.67; Zn 1.75 1.83 -1.26; Zn -1.83 -2.11 0.75; Zn -1.18 -0.10 3.07; O 2.79 0.03 -1.83; O 1.11 3.20 0.09", "imaginary_wavenumber_cm⁻¹": 219}, "end": {"hydrogen_is": "two H on metals", "hydrogen": [{"nearest_O_Å": 2.347, "its_metals": "Zn at 1.60 Å (3 O), Zn at 1.89 Å (4 O)", "other_H_Å": 4.453, "Bader_charge_e": -0.42}, {"nearest_O_Å": 2.773, "its_metals": "Zn at 1.77 Å (3 O), Zn at 1.88 Å (3 O), In at 2.42 Å (4 O)", "other_H_Å": 4.453, "Bader_charge_e": -0.48}]}, "end_over_the_start_eV": {"r²SCAN": 0.45, "HSE06": 0.48, "DD-PBE0": 0.49, "HISS": 0.65, "HSE06, relaxed": 0.48}, "barrier_eV": {"r²SCAN": 1.27, "HSE06": 1.35, "DD-PBE0": 1.36, "HISS": 1.54, "HSE06, relaxed": 1.35}, "barrier's_range_across_methods": {"eV": 0.27, "percent_of_their_mean": 20}, "zero-point_change_eV": -0.07, "rates": {"100 °C": {"prefactor_THz": 140.0, "log10_of_the_rate_per_second": {"r²SCAN": -3.0, "HSE06": -4.1, "DD-PBE0": -4.3, "HISS": -6.6, "HSE06, relaxed": -4.1}, "range_in_decades": 3.6, "H's_rate_over_D's": 1.7}, "250 °C": {"prefactor_THz": 95.0, "log10_of_the_rate_per_second": {"r²SCAN": 1.8, "HSE06": 0.9, "DD-PBE0": 0.8, "HISS": -0.8, "HSE06, relaxed": 1.0}, "range_in_decades": 2.6, "H's_rate_over_D's": 1.5}, "400 °C": {"prefactor_THz": 79.0, "log10_of_the_rate_per_second": {"r²SCAN": 4.4, "HSE06": 3.8, "DD-PBE0": 3.7, "HISS": 2.4, "HSE06, relaxed": 3.8}, "range_in_decades": 2.0, "H's_rate_over_D's": 1.4}}}]}], "note_on_the_runs": "A run of rough relaxations has up to four, with the time of all and the steps of the longest.", "run_times": ["rough r²SCAN relaxations of a search, in our DFT code, 16 runs (151 atoms): 376 to 901 s each on 4 vCPUs (AMD EPYC, Intel Xeon).", "rough r²SCAN bands, with their saddles and descents, in our DFT code, 10 runs (151 atoms): 149 to 4,020 s each on 8 vCPUs (AMD EPYC, Intel Xeon).", "rough r²SCAN bands, with their saddles and descents, in our DFT code, 8 runs (151 atoms): 426 to 3,840 s each on 4 vCPUs (AMD EPYC, Intel Xeon).", "r²SCAN saddle search and single point, in our DFT code, 4 runs (151 atoms): 139 to 170 s each on 8 vCPUs (AMD EPYC).", "single points in HSE06, DD-PBE0, HISS, with the search for lower states, in our DFT code, 6 runs (151 atoms): 37 to 120 s each on one H100.", "HSE06 saddle search and single point, in our DFT code, 3 runs (151 atoms): 27 to 31 s each on one H100.", "r²SCAN relaxation and single point, in our DFT code, 3 runs (151 atoms): 120 to 290 s each on 8 vCPUs (AMD EPYC, Intel Xeon).", "HSE06 relaxation and single point, in our DFT code, 3 runs (151 atoms): 20 to 24 s each on one H100.", "the whole cell's rough r²SCAN force constants, by finite differences, in our DFT code, 4 runs (151 atoms): 152 to 174 s each on one H100.", "single point with r²SCAN, then the RPA, in our DFT code, 2 runs (151 atoms): 70 to 76 s each on one H100."]}